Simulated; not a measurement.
{"material": "C2/m Al₂O₃(100) on P2₁/c La₂Si₂O₇(001)", "family": "junctions of semiconductors and insulators", "design": {"substrate": "La2Si2O7", "film": "Al2O3 C2/m", "fit": 1}, "method": "One abrupt interface between two stoichiometric slabs in vacuum, at 0 K, with the film strained to the substrate. Indices are on the axes of each space group's standard setting. Each crystal was relaxed beforehand in r²SCAN+rVV10 in VASP. The learned potential PET-MAD ranked its faces and endings, and with D3 chose the arrangement, and but for magnetic metals and some other magnets set the film's thinning and inner displacements and each slab's far face, which DFT holds as they are. r²SCAN+rVV10 in our DFT code (PAW, 480 eV, dipole correction) relaxed up to 6 Å on each side of the interface, and the same atoms of each slab alone, for up to three pairs of endings. The values are those of the pair with the highest work of separation less the cost of its two cuts, which is the potential's less what the bare slabs gain in DFT. Band edges are those of the unstrained bulk crystals in HSE06, plus any spin–orbit shift from r²SCAN in VASP, lined up by the atoms' potentials in each slab's middle, and followed to the interface along any field there.", "check_against_measurements": {"summary": "The valence offsets were compared with published measurements on 103 pairs, whatever face was measured, and the conduction offsets on 40, many of them derived from measured gaps. They were 0.91 and 0.93 eV off (root mean square). Half of the valence offsets were within 0.38 eV, but 19 missed by over 1 eV, and the worst by 3.9 eV. Sorted afterwards, those with a face that is said to be made neutral by a partly filled plane, or with a warning of a field, did no better than predicting no change, and those with a gap of over 6 eV were about 1.2 eV off. The work and the dipole are unchecked. About a fifth of the library was added after this comparison: most of its magnets, ordered alloys and semimetals, every crystal of over 24 atoms, and those with Pr, Nd or a noble gas.", "properties": {"valence offset": {"bar": "missed, with a mean error in a change of 0.92 eV, against a bar of 0.35 and 1.76 for predicting no change", "least_change_taken_as_resolved": "0.95 eV"}, "conduction offset": {"bar": "missed, with a mean error in a change of 0.70 eV, against a bar of 0.35 and 1.42 for predicting no change", "least_change_taken_as_resolved": "0.95 eV"}}}, "known_limit": "Our DFT code often warns that a k-mesh, which is shifted off Γ, lacks the crystal's symmetry. For 107 bulk crystals with that warning, the HSE06 gaps were within 0.1 eV of VASP's. Its effect on the slabs is untested.", "warnings": ["Only those faces of La₂Si₂O₇ that have small cells were tried, so it may have one of lower energy.", "Nothing tests how far the two crystals would react in time, or whether this interface could be grown. Other faces, endings or oxygen contents can give very different values."], "caution": "Some of these results are doubtful; see the notes after them.", "substrate": {"formula": "La2Si2O7", "space_group": "P2_1/c", "lattice_lengths_A": [5.424, 8.746, 14.177], "face": "(001)", "cells_in_the_ending": 1, "outer_planes_before_relaxing": "LaO₂, SiO at 0.9 Å, LaO₂ at 2.1 Å, O₂ at 2.4 Å", "on_the_relaxed_bare_face": "each element's outermost atom lies at a depth of 0.0 Å for O, 1.0 Å for La and 1.1 Å for Si", "hse06_gap_eV": 6.95, "r2scan_rvv10_gap_without_spin_orbit_coupling_eV": 5.57, "spin_orbit_coupling_included": true, "bare_ionisation_energy_eV": 7.47, "bare_electron_affinity_eV": 0.52}, "film": {"formula": "Al2O3", "space_group": "C2/m", "lattice_lengths_A": [11.754, 2.903, 5.61], "face": "(100)", "cells_in_the_ending": 1, "outer_planes_before_relaxing": "AlO₂, Al at 0.9 Å, O₂ at 2.0 Å", "on_the_relaxed_bare_face": "each element's outermost atom lies at a depth of 0.0 Å for O and 0.2 Å for Al", "note": "The lattice lengths are the unstrained crystal's, and the bare levels the strained film's.", "hse06_gap_eV": 6.64, "r2scan_rvv10_gap_without_spin_orbit_coupling_eV": 5.57, "spin_orbit_coupling_included": false, "bare_ionisation_energy_eV": 7.95, "bare_electron_affinity_eV": 1.31}, "fit": "3 cells of Al₂O₃(100) on 1 of La₂Si₂O₇(001), with [001] along [100], in 47.4 Å² and 186 atoms; the film is strained by +0.4% and −3.3% in the plane and +1.8% along its normal", "values": {"valence_offset_eV": 0.33, "conduction_offset_eV": 0.02, "work_of_separation_J_per_m2": 1.09, "shortest_distance_across_A": 1.84, "interface_dipole_eV": 0.81, "alignment": "between types I and II, as the two conduction edges are nearly level"}, "standard_errors": {}, "definitions": {"valence_offset_eV": "The film's valence edge less the substrate's.", "conduction_offset_eV": "The film's conduction edge less the substrate's.", "work_of_separation_J_per_m2": "The energy to part the interface into two relaxed slabs, with the film still strained.", "shortest_distance_across_A": "The shortest distance between an atom of the substrate and one of the film.", "interface_dipole_eV": "How far joining raises the film's levels against the substrate's, from where a common vacuum level puts them."}, "search": ["the learned potential PET-MAD, with D3's dispersion, relaxed 32 placings of 2 pairs of endings, and has a work of separation of 1.14 J/m² for this one", "La₂Si₂O₇ ends, before relaxing and in one cell of its face, in LaO₂, SiO at 0.9 Å, LaO₂ at 2.1 Å, O₂ at 2.4 Å", "Al₂O₃ ends, before relaxing and in one cell of its face, in AlO₂, Al at 0.9 Å, O₂ at 2.0 Å"], "other_endings": ["in the same DFT with La₂Si₂O₇ ending in LaO, O at 0.4 Å, SiO at 1.2 Å, LaO₂ at 2.4 Å, which ranks 0.27 J/m² behind: valence offset −0.58 eV, conduction offset −0.89 eV, dipole +0.91 eV and work of separation 0.93 J/m², with a bare ionisation energy of 6.46 eV for La₂Si₂O₇ and Al–O nearest across (its joined cell's furthest atom, of O, moved 0.96 Å)"], "bonding": "shortest distance across 1.84 Å (Al–O, the film's atom first); contacts within 1.17 times their covalent radii and 0.7 Å of both atoms' shortest: Al–O 4.2 per nm² at 1.84–2.01 Å, O–La 4.2 per nm² at 2.58–2.83 Å", "structure": {"cell_A": [[5.424, 0.0, 0.0], [0.0, 8.746, 0.0], [0.0, 0.0, 56.0]], "symbols": "O O La Si O O La O O O Si Si O O O La O O Si La O O O O La Si O O La O O O Si Si O O O La O O Si La O O O O La Si O O La O O O Si Si O O O La O O Si La O O O O Al Al O O Al Al O O O O Al Al O O Al Al O O O O Al Al O O Al Al O O O O Al Al O O Al Al O O O O Al Al O O Al Al O O O O Al Al O O Al Al O O O O Al Al O O Al Al O O O O Al Al O O Al Al O O O O Al Al O O Al Al O O O O Al Al O O Al Al O O O O Al Al O O Al Al O O O O Al Al O O Al Al O O", "substrate_atoms": 66, "positions_from_the_learned_potential_A": [[0.54, 3.92, 7.35], [3.5, 3.25, 6.73], [1.68, 2.15, 7.27], [4.41, 4.22, 7.67], [4.05, 5.78, 7.71], [1.25, 6.98, 8.88], [4.32, 7.54, 8.97], [0.1, 1.23, 8.94], [4.15, 3.62, 9.22], [2.94, 1.24, 9.18], [4.28, 2.06, 9.64], [1.47, 6.64, 10.42], [2.85, 7.35, 10.93], [1.41, 5.08, 10.89], [0.22, 7.45, 11.15], [1.46, 0.93, 11.19], [4.53, 1.91, 11.23], [1.96, 2.87, 12.32], [1.58, 4.43, 12.38], [4.2, 7.08, 13.07], [2.81, 5.11, 13.2], [0.22, 4.67, 13.26], [2.73, 0.29, 13.36], [0.14, 0.74, 13.43], [4.17, 2.7, 13.55], [1.37, 0.06, 14.24], [0.98, 7.25, 14.31], [3.78, 6.43, 15.37], [1.49, 5.32, 15.43], [2.77, 3.1, 15.56], [1.54, 0.69, 15.74], [0.18, 3.02, 15.82], [1.55, 2.23, 16.24], [4.07, 6.52, 16.95], [0.01, 5.73, 17.38], [4.07, 8.06, 17.46], [2.84, 5.65, 17.63], [4.12, 3.43, 17.77], [1.83, 2.32, 17.82], [4.63, 1.5, 18.89], [4.24, 8.68, 18.95], [1.44, 6.04, 19.64], [0.05, 8.01, 19.77], [2.88, 8.45, 19.83], [5.39, 4.08, 19.93], [2.8, 3.64, 20.0], [1.41, 1.67, 20.12], [4.04, 4.28, 20.83], [3.67, 5.85, 20.91], [1.08, 6.78, 21.89], [4.17, 7.81, 21.99], [5.4, 1.26, 22.08], [4.22, 3.62, 22.3], [2.75, 1.39, 22.39], [4.17, 2.08, 22.82], [1.33, 6.61, 23.47], [2.65, 7.48, 23.94], [1.5, 5.01, 23.82], [0.1, 7.49, 24.15], [1.29, 1.12, 24.36], [4.46, 1.75, 24.36], [1.43, 3.05, 25.8], [0.91, 4.52, 25.3], [3.91, 6.53, 25.8], [1.52, 5.77, 26.17], [4.74, 4.65, 25.2], [1.64, 8.69, 49.27], [4.03, 8.69, 49.25], [2.83, 7.23, 49.02], [0.13, 8.69, 48.36], [0.15, 7.23, 47.34], [2.81, 7.23, 47.19], [2.84, 8.69, 46.23], [0.05, 7.23, 45.45], [4.34, 8.69, 45.38], [1.38, 8.69, 45.25], [0.23, 7.23, 43.5], [2.7, 1.4, 43.34], [1.56, 8.69, 43.33], [4.2, 7.24, 42.48], [4.24, 8.7, 41.5], [1.42, 8.68, 41.46], [1.46, 7.23, 40.48], [4.1, 8.69, 39.63], [2.96, 7.23, 39.61], [0.01, 1.41, 39.46], [4.27, 8.69, 37.7], [1.32, 8.69, 37.54], [0.18, 7.23, 37.53], [2.82, 8.7, 36.67], [2.86, 7.24, 35.69], [0.04, 7.23, 35.65], [0.08, 8.68, 34.68], [2.72, 7.23, 33.82], [1.58, 8.69, 33.81], [4.06, 8.7, 33.65], [2.92, 7.23, 31.9], [5.4, 1.41, 31.79], [4.25, 8.72, 31.75], [1.45, 7.22, 30.93], [1.47, 8.69, 29.97], [4.14, 0.01, 29.86], [4.16, 1.41, 28.76], [1.43, 8.72, 28.19], [0.24, 1.35, 27.83], [2.67, 1.33, 27.79], [1.64, 2.86, 49.27], [4.03, 2.86, 49.25], [2.83, 1.4, 49.02], [0.13, 2.86, 48.36], [0.15, 1.4, 47.34], [2.81, 1.4, 47.19], [2.84, 2.86, 46.23], [0.05, 1.4, 45.45], [4.34, 2.86, 45.38], [1.38, 2.86, 45.25], [0.23, 1.4, 43.5], [2.7, 4.32, 43.34], [1.56, 2.86, 43.33], [4.2, 1.41, 42.48], [4.24, 2.87, 41.5], [1.42, 2.85, 41.46], [1.46, 1.4, 40.48], [4.1, 2.86, 39.63], [2.96, 1.4, 39.61], [0.01, 4.32, 39.46], [4.27, 2.86, 37.7], [1.32, 2.86, 37.54], [0.18, 1.4, 37.53], [2.82, 2.87, 36.67], [2.86, 1.41, 35.69], [0.04, 1.4, 35.65], [0.08, 2.85, 34.68], [2.72, 1.4, 33.82], [1.58, 2.86, 33.81], [4.06, 2.87, 33.65], [2.91, 1.41, 31.9], [5.4, 4.31, 31.72], [4.25, 2.86, 31.72], [1.46, 1.44, 30.89], [1.5, 2.83, 29.84], [4.15, 2.81, 29.82], [4.18, 4.29, 28.89], [1.48, 2.87, 27.83], [0.24, 4.32, 27.97], [2.73, 4.33, 27.94], [1.64, 5.77, 49.27], [4.03, 5.77, 49.25], [2.83, 4.32, 49.02], [0.13, 5.77, 48.36], [0.15, 4.31, 47.34], [2.81, 4.32, 47.19], [2.84, 5.77, 46.23], [0.05, 4.32, 45.45], [4.34, 5.77, 45.38], [1.38, 5.78, 45.25], [0.23, 4.31, 43.5], [2.7, 7.23, 43.34], [1.56, 5.78, 43.33], [4.2, 4.32, 42.48], [4.24, 5.78, 41.5], [1.42, 5.77, 41.46], [1.46, 4.31, 40.48], [4.1, 5.77, 39.63], [2.96, 4.32, 39.61], [0.01, 7.24, 39.46], [4.27, 5.77, 37.7], [1.32, 5.78, 37.54], [0.18, 4.32, 37.53], [2.82, 5.78, 36.67], [2.86, 4.32, 35.69], [0.04, 4.31, 35.65], [0.08, 5.77, 34.68], [2.72, 4.32, 33.82], [1.58, 5.77, 33.81], [4.06, 5.78, 33.65], [2.91, 4.31, 31.87], [5.37, 7.24, 31.76], [4.24, 5.76, 31.74], [1.47, 4.3, 30.81], [1.48, 5.81, 29.89], [4.14, 5.77, 29.86], [4.16, 7.27, 28.97], [1.45, 5.74, 28.01], [0.16, 7.29, 27.91], [2.71, 7.3, 27.93]], "relaxed_positions_A": [[0.54, 3.92, 7.35], [3.5, 3.25, 6.73], [1.68, 2.15, 7.27], [4.41, 4.22, 7.67], [4.05, 5.78, 7.71], [1.25, 6.98, 8.88], [4.32, 7.54, 8.97], [0.1, 1.23, 8.94], [4.15, 3.62, 9.22], [2.94, 1.24, 9.18], [4.28, 2.06, 9.64], [1.47, 6.64, 10.42], [2.85, 7.35, 10.93], [1.41, 5.08, 10.89], [0.22, 7.45, 11.15], [1.46, 0.93, 11.19], [4.53, 1.91, 11.23], [1.96, 2.87, 12.32], [1.58, 4.43, 12.38], [4.2, 7.08, 13.07], [2.81, 5.11, 13.2], [0.22, 4.67, 13.26], [2.73, 0.29, 13.36], [0.14, 0.74, 13.43], [4.17, 2.7, 13.55], [1.37, 0.06, 14.24], [0.98, 7.25, 14.31], [3.78, 6.43, 15.37], [1.49, 5.32, 15.43], [2.77, 3.1, 15.56], [1.54, 0.69, 15.74], [0.18, 3.02, 15.82], [1.55, 2.23, 16.24], [4.07, 6.52, 16.95], [0.01, 5.73, 17.38], [4.07, 8.06, 17.46], [2.84, 5.65, 17.63], [4.12, 3.43, 17.77], [1.83, 2.32, 17.82], [4.63, 1.5, 18.89], [4.24, 8.68, 18.95], [1.44, 6.04, 19.64], [0.05, 8.01, 19.77], [2.88, 8.45, 19.83], [5.39, 4.08, 19.93], [2.8, 3.64, 20.0], [1.41, 1.67, 20.12], [4.04, 4.28, 20.83], [3.67, 5.85, 20.92], [1.08, 6.8, 21.9], [4.16, 7.81, 21.98], [5.4, 1.26, 22.09], [4.21, 3.63, 22.32], [2.75, 1.39, 22.41], [4.16, 2.09, 22.83], [1.33, 6.62, 23.48], [2.64, 7.48, 23.96], [1.51, 5.02, 23.83], [0.08, 7.46, 24.17], [1.27, 1.12, 24.35], [4.47, 1.76, 24.37], [1.44, 3.06, 25.82], [0.91, 4.52, 25.31], [3.9, 6.49, 25.8], [1.5, 5.78, 26.18], [4.74, 4.62, 25.19], [1.64, 8.7, 49.29], [4.03, 8.69, 49.26], [2.83, 7.24, 49.04], [0.13, 8.69, 48.38], [0.15, 7.24, 47.36], [2.81, 7.24, 47.21], [2.84, 8.7, 46.25], [0.06, 7.24, 45.47], [4.34, 8.7, 45.4], [1.38, 8.7, 45.27], [0.23, 7.24, 43.52], [2.7, 1.41, 43.36], [1.56, 8.7, 43.35], [4.2, 7.25, 42.5], [4.24, 8.7, 41.52], [1.42, 8.69, 41.48], [1.46, 7.23, 40.5], [4.1, 8.7, 39.64], [2.96, 7.24, 39.63], [0.01, 1.41, 39.48], [4.27, 8.69, 37.72], [1.33, 8.7, 37.56], [0.18, 7.24, 37.55], [2.83, 8.7, 36.69], [2.86, 7.25, 35.71], [0.04, 7.23, 35.67], [0.08, 8.69, 34.7], [2.73, 7.24, 33.84], [1.58, 8.69, 33.83], [4.06, 8.7, 33.67], [2.92, 7.24, 31.91], [5.4, 1.42, 31.8], [4.25, 8.73, 31.75], [1.45, 7.22, 30.94], [1.48, 8.69, 29.98], [4.14, 0.02, 29.87], [4.16, 1.42, 28.77], [1.44, 8.72, 28.2], [0.24, 1.35, 27.84], [2.67, 1.34, 27.81], [1.64, 2.86, 49.29], [4.03, 2.86, 49.26], [2.83, 1.41, 49.04], [0.13, 2.86, 48.38], [0.15, 1.41, 47.36], [2.81, 1.41, 47.21], [2.84, 2.86, 46.25], [0.06, 1.41, 45.47], [4.34, 2.86, 45.4], [1.38, 2.87, 45.27], [0.23, 1.41, 43.52], [2.7, 4.33, 43.36], [1.56, 2.87, 43.35], [4.2, 1.42, 42.5], [4.24, 2.87, 41.52], [1.42, 2.86, 41.48], [1.46, 1.4, 40.5], [4.1, 2.86, 39.64], [2.96, 1.41, 39.63], [0.01, 4.33, 39.48], [4.27, 2.86, 37.72], [1.33, 2.87, 37.56], [0.18, 1.41, 37.55], [2.83, 2.87, 36.69], [2.86, 1.42, 35.71], [0.04, 1.4, 35.67], [0.08, 2.86, 34.7], [2.73, 1.41, 33.84], [1.58, 2.86, 33.83], [4.06, 2.87, 33.67], [2.92, 1.42, 31.91], [5.4, 4.32, 31.73], [4.25, 2.86, 31.73], [1.46, 1.45, 30.9], [1.5, 2.84, 29.85], [4.15, 2.82, 29.84], [4.18, 4.3, 28.9], [1.49, 2.88, 27.83], [0.24, 4.32, 27.99], [2.73, 4.34, 27.95], [1.64, 5.78, 49.29], [4.03, 5.78, 49.26], [2.83, 4.32, 49.04], [0.13, 5.78, 48.38], [0.15, 4.32, 47.36], [2.81, 4.32, 47.21], [2.84, 5.78, 46.25], [0.06, 4.32, 45.47], [4.34, 5.78, 45.4], [1.38, 5.78, 45.27], [0.23, 4.32, 43.52], [2.7, 7.24, 43.36], [1.56, 5.78, 43.35], [4.2, 4.33, 42.5], [4.24, 5.79, 41.52], [1.42, 5.78, 41.48], [1.46, 4.32, 40.5], [4.1, 5.78, 39.64], [2.96, 4.32, 39.63], [0.01, 7.25, 39.48], [4.27, 5.78, 37.72], [1.33, 5.78, 37.56], [0.18, 4.33, 37.55], [2.83, 5.79, 36.69], [2.86, 4.33, 35.71], [0.04, 4.32, 35.67], [0.08, 5.78, 34.7], [2.73, 4.32, 33.84], [1.58, 5.78, 33.83], [4.06, 5.79, 33.67], [2.91, 4.32, 31.88], [5.37, 7.25, 31.78], [4.25, 5.77, 31.75], [1.47, 4.31, 30.81], [1.48, 5.82, 29.9], [4.14, 5.79, 29.88], [4.17, 7.28, 28.98], [1.45, 5.75, 28.02], [0.17, 7.3, 27.92], [2.71, 7.3, 27.93]], "largest_force_eV_per_A": 0.024}, "notes_on_the_results": {"warnings": ["The joined cell has rearranged, moving an atom of O in La₂Si₂O₇ by 1.5 Å, and another search could end elsewhere."]}, "run_times": ["structure search with the learned potential PET-MAD and D3 (186 atoms): 788 s on 16 vCPUs (AMD EPYC).", "r²SCAN+rVV10 potentials and edges of a bulk crystal in our DFT code, 2 runs (10 to 44 atoms): 5 to 11 s each on 16 vCPUs (AMD EPYC, Intel Xeon).", "HSE06 band edges of a bulk crystal in our DFT code (44 atoms): 19 s on 60 vCPUs (AMD EPYC).", "HSE06 band edges of a bulk crystal in our DFT code (10 atoms): 27 s on 16 vCPUs (Intel Xeon).", "r²SCAN+rVV10 relaxation of a slab in our DFT code, 5 runs (66 to 186 atoms): 34 to 368 s each on 16 vCPUs (AMD EPYC).", "r²SCAN+rVV10 single point of a slab in our DFT code, 5 runs (66 to 186 atoms): 26 to 133 s each on 16 vCPUs (AMD EPYC)."]}